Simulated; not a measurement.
{"reaction": "W(CO)5 + SiH2Cl2 → W(SiH2Cl)Cl(CO)5", "what": "Oxidative addition in the gas: the metal inserts into the Si–Cl bond of SiH2Cl2.", "about": "One reaction of two uncharged molecules in the gas. The first is a precursor for atomic layer or chemical vapour deposition, a fragment of one or the product of its earlier exchanges, and the other a co-reactant, etchant, by-product or radical that it may meet. Such reactions run where doses overlap, and are only analogues of those on a surface. The reaction was listed by rule, so the same pair may react faster in another way, and its molecules may never have been made. Each is taken as a monomer, though some, such as BH3 and many of Al's, dimerise. Formulas show which atoms are joined, and no multiple bonds.", "method": {"program": "PySCF 2.15.1, in Gaussian basis sets with density fitting. Elements beyond Kr have scalar-relativistic core potentials, and lighter ones no relativity.", "search": "The learned potential OrbMol-v2 searched each molecule's shapes, conformers and spins. It sought the path from random guesses with the bonds half made, and by drawing the free molecules together, and followed each saddle down on both sides. Isomers of one complex are taken to interconvert freely.", "structures": "The lowest few forms of each molecule and the lowest path's saddles were relaxed in ωB97X-D3(BJ), in def2-TZVP with def2-SVP on C and H. So were that path's intermediates, and the reactants' complex and the deepest one where the potential binds them by over 34 kJ/mol, in one whole spin. That functional also gave the harmonic vibrations (by finite differences), the dipoles, the Mayer bond orders and the Hirshfeld charges, whose free atoms are spherical, spin-restricted Hartree–Fock ones. A structure that is marked as repeated is ωB97X-V's instead, as are its vibrations.", "energies": "Single points on those structures in def2-TZVPD, with no counterpoise correction. ωB97M-V is the main method, and each molecule has the spin that is lowest in it. Open shells are unrestricted, and so is a singlet saddle, pair's complex or molecule with a partly filled d shell, where ωB97X-D3(BJ) finds that lower. Those states were tested for stability only in that functional, from which the others start. The d⁰ molecules of Cr, Ru and Os were tested too, unless a doubt says otherwise, but are taken as open shells only where all four functionals prefer that by 8 kJ/mol or more, since exact exchange favours it. Other singlet molecules are restricted and untested. r²SCAN has no exact exchange, and usually puts barriers too low. Spin–orbit coupling is left out, but for the levels of free O, OH and halogen atoms, which are from separate first-order PBE0 runs in our DFT code.", "thermal_terms": "Ideal gases at 1 bar, of rigid rotors with unscaled harmonic vibrations, each in one conformer. The entropy of modes under about 100 cm⁻¹ is damped by Grimme's formula. All the methods share these terms.", "rates": "Transition-state theory from the free reactants over each saddle, with Eckart's tunnelling. That is in series with their meeting, as hard spheres 5 Å across, and with the products' parting, by detailed balance with such a meeting (or for a single product, with its falling apart at kT/h). They're forward rates, in the limit of high pressure, with any complex in a steady state. An error of 10 kJ/mol changes one eightfold at 300 °C. The shared entropies' error can be tenfold too, and isn't in the spread."}, "known_errors": ["Against measurements on small molecules, ωB97M-V missed three of our five marks. Its reaction enthalpies are off by 7 kJ/mol on average (8%) in 27 cases with no transition metal, which passed, and by 20 (24%) in 14 with one, which missed. Its 16 rates of abstraction are off threefold on average, which passed. Its 12 other rates are off twentyfold, and their changes between like cases by 106%, which missed. The worst are its only two of transition metals: Ti(NMe2)4 with NH3 is ten million times too slow, for no known reason, and Fe(CO)4 with H2, which changes spin, 20,000 times too fast. Its 20 activation energies are off by 7 kJ/mol (42%), which missed. In that order CCSD(T), which lacks that Ti case, is off by 6%, 16%, elevenfold, eightfold and 21%. Four more cases have no calculated rate. Nearly all the rates are of silanes and germanes, and none is of Mo, W, Ru, Rh or Ir, nor of an exchange between centres, a silylation, an addition to an oxo or a transfer of O.", "In 47 random cases with a rate, most of them small, a separate search from other random starts gave one over ten times higher in 1 (2%), by 300,000 times, and over ten times lower in 2.", "DFT refines only the potential's lowest saddle for a stage, unless that fails. "], "molecules": {"W(CO)5": {"spin": "singlet", "charges_e": ["W +0.13"], "dipole_D": 3.02, "symmetry_number": 4}, "SiH2Cl2": {"spin": "singlet", "reacting_bonds": ["Si–Cl 2.04 Å, order 1.18"], "charges_e": ["Si +0.35"], "dipole_D": 1.23, "symmetry_number": 2}, "W(SiH2Cl)Cl(CO)5": {"spin": "singlet", "reacting_bonds": ["W–Si 2.58 Å, order 0.70", "W–Cl 2.47 Å, order 0.86"], "charges_e": ["W +0.07"], "dipole_D": 1.53, "symmetry_number": 1}}, "the_parted_bond_in_the_product": "Si–Cl 4.75 Å, order 0.04", "reaction_enthalpy_at_298_K_kJ_mol": {"ωB97M-V": -54.2, "PW6B95-D3(BJ)": -32.6, "PBE0-D3(BJ)": -34.2, "r²SCAN-D4": -21.3, "range": "32.9 kJ/mol, 92% of their mean size", "signs": "agree"}, "of_which_zero_point_kJ_mol": 3.2, "reaction_entropy_at_298_K_J_mol_K": -163.6, "ωB97M-V_reaction_free_energy_at_1_bar_kJ_mol": {"100 °C": 7.4, "200 °C": 24.4, "300 °C": 41.2, "400 °C": 57.9}, "paths": [{"whole_spin": "singlet", "tries": 128, "path": "The lowest found. A lower one may exist.", "stages": [{"repeated": "So it was repeated in ωB97X-V, which gave any structure and vibrations here. ", "saddle_between": "the reactants' complex and the product, by descents on the potential, whose saddle is like this one", "imaginary_mode_cm-1": "170i", "enthalpy_over_the_free_reactants_at_298_K_kJ_mol": {"ωB97M-V": -7.9, "PW6B95-D3(BJ)": -7.2, "PBE0-D3(BJ)": -5.1, "r²SCAN-D4": -0.7, "range": "7.2 kJ/mol, of values near zero", "signs": "too near zero to tell"}, "of_which_zero_point_kJ_mol": 2.6, "entropy_at_298_K_J_mol_K": -174.6, "parting": ["Si–Cl 2.22 Å, order 0.83"], "forming": ["W–Si 3.00 Å, order 0.31", "W–Cl 2.58 Å, order 0.39"], "charge_on_the_first_reactants_atoms_e": 0.01, "structure_Å": "W 0.00 0.00 0.00; C -0.14 -1.66 1.22; O -0.30 -2.60 1.85; C 1.79 -0.46 -0.87; O 2.71 -0.73 -1.49; C -1.99 0.43 0.53; O -3.09 0.64 0.77; C -0.71 -1.18 -1.45; O -1.12 -1.85 -2.28; C 0.04 1.67 -1.25; O 0.06 2.57 -1.95; Cl 0.63 1.64 1.89; Si 2.33 0.22 1.89; H 3.26 1.03 1.09; H 2.44 0.33 3.35; Cl 2.98 -1.75 1.71"}], "lowest_complexes_found": [{"what": "the reactants' complex", "enthalpy_over_the_free_reactants_at_298_K_kJ_mol": {"ωB97M-V": -104.2, "PW6B95-D3(BJ)": -92.5, "PBE0-D3(BJ)": -98.5, "r²SCAN-D4": -85.2, "range": "19.0 kJ/mol, 20% of their mean size", "signs": "agree"}, "entropy_at_298_K_J_mol_K": -166.8, "parting": ["Si–Cl 2.06 Å, order 1.15"], "forming": ["W–Si 2.55 Å, order 0.61", "W–Cl 3.91 Å, order 0.03"], "other_bonds_between_the_two": ["W–H 1.78 Å, order 0.47"], "charge_on_the_first_reactants_atoms_e": 0.14}]}], "rates": {"°C": [100, 200, 300, 400], "log10_rate_constant_cm3_per_molecule_and_s": {"ωB97M-V": [-14.5, -14.6, -14.6, -14.6], "PW6B95-D3(BJ)": [-14.6, -14.7, -14.7, -14.7], "PBE0-D3(BJ)": [-14.9, -14.9, -14.9, -14.9], "r²SCAN-D4": [-15.5, -15.4, -15.3, -15.2], "range": [1.0, 0.8, 0.7, 0.6]}, "ωB97M-V_log10_chance_per_collision": [-4.9, -5.1, -5.1, -5.2], "ωB97M-V_limited_at_300_°C_by": "a saddle", "ωB97M-V_tunnelling_factor_at_the_highest_saddle": [1.0, 1.0, 1.0, 1.0]}, "doubts": ["A single product has to lose its energy in collisions, so at a reactor's low pressure the rate can be far lower, or the product may fall apart in another way.", "Some of these results are doubtful; see the notes after them."], "notes_on_the_results": {"doubts": ["Its highest saddle lies below the free reactants in electronic energy, where transition-state theory overstates the rate. No barrier was sought on the way into the complex before it.", "The product's values are for its lowest isomer, whose new ligands are 141° apart. The path may end in a higher isomer that has them side by side, and no way between the two was sought."]}, "run_times": ["search over shapes, conformers and spins, with the learned potential OrbMol-v2, 3 runs (5 to 16 atoms): 13 to 132 s each on 4 vCPUs (AMD EPYC, Intel Xeon).", "ωB97X-D3(BJ) relaxations and vibrations, and single points in four functionals, in PySCF (11 atoms): 1,196 s on 8 vCPUs (AMD EPYC).", "ωB97X-D3(BJ) relaxations and vibrations, and single points in four functionals, in PySCF (5 atoms): 66 s on 4 vCPUs (AMD EPYC).", "ωB97X-D3(BJ) relaxations and vibrations, and single points in four functionals, in PySCF (16 atoms): 8,526 s on 16 vCPUs (Intel Xeon).", "search for a reaction's path, with the learned potential OrbMol-v2, 2 runs (16 atoms): 396 to 566 s each on 16 vCPUs (AMD EPYC, Intel Xeon).", "ωB97X-D3(BJ) saddle search and vibrations, and single points in four functionals, in PySCF (16 atoms): 10,026 s on 16 vCPUs (Intel Xeon).", "ωB97X-V saddle search and vibrations, and single points in four functionals, in PySCF (16 atoms): 3,252 s on 32 vCPUs (Intel Xeon).", "ωB97X-D3(BJ) relaxation of a complex, its vibrations, and single points in four functionals, in PySCF (16 atoms): 3,322 s on 16 vCPUs (AMD EPYC)."]}